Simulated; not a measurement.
{"formula": "Mg3Au5", "space_group": "P4/mmm", "property": "plasma frequency and Fermi velocity", "method": {"name": "r²SCAN", "program": "The DFT code and BoltzTraP2 26.3.1", "known_error": "In our tests on 28 metals, its plasma frequencies missed the measured ones by 13% in the median and were mostly too high, most of all in the magnets Fe and FeSn, at 1.7 and 2.6 times the measured."}, "notes": ["BoltzTraP2 interpolated the bands from 360 irreducible k-points. The sums over the Fermi surface are at 300 K, without spin–orbit coupling. The plasma frequency is Drude's, unscreened. All electrons are taken to have one mean free path λ, which isn't calculated. Correlations that make electrons heavier are left out."], "caution": "The crystal's structure or ground state is in some doubt; see the notes after the results.", "values": {"plasma_frequency_eV": 7.24, "rms_fermi_velocity_1e5_m_per_s": 11.5, "resistivity_times_mean_free_path_1e-16_ohm_m2": 11.1, "lowest_plasma_frequency_eV": 7.24, "highest_plasma_frequency_eV": 7.25, "resistivity_times_mean_free_path_along_best_axis_1e-16_ohm_m2": 11.0, "resistivity_times_mean_free_path_along_worst_axis_1e-16_ohm_m2": 11.3}, "structure": {"cell": {"a": 3.413, "c": 12.023}, "sites": [["Mg", "1a", 0, 0, 0], ["Mg", "2h", 0.5, 0.5, 0.3692], ["Au", "1b", 0, 0, 0.5], ["Au", "2g", 0, 0, 0.2557], ["Au", "2h", 0.5, 0.5, 0.1195]], "relaxed_in": "r²SCAN", "starting_structure": "a guess, made by putting other elements into another crystal's structure, and relaxing or resizing it with learned potentials"}, "ground_state": {"method": "r²SCAN", "program": "dft", "energy_above_hull_meV_per_atom": 3, "magnetic_order": "none"}, "notes_on_the_results": {"notes": ["The plasma frequency is 7.24 eV in the ab plane and 7.25 along c, with a root mean square of 7.24. On their own k-mesh, these sums have 0.26 states per eV and atom at the Fermi level.", "The resistivity times λ is 11.0 × 10⁻¹⁶ Ω m² in the ab plane and 11.3 along c, with a harmonic mean of 11.1.", "The remaining notes are on the crystal's structure and ground state.", "Learned potentials relaxed some other structures of this formula and put them higher, and DFT didn't calculate them, so one may still be lower."]}, "run_times": {"this_property": ["r²SCAN single point with band energies, 2 runs (8 atoms, 324 k-points): 15 s (bands at 70 k-points) and 16 s (bands at 156 k-points) on 4 vCPUs (AMD EPYC).", "r²SCAN single point with band energies, 3 runs (8 atoms, 324 k-points): from 11 s to 14 s (both of those: bands at 320 k-points) on 16 vCPUs (AMD EPYC), summing to 36 s.", "BoltzTraP2, band interpolation and Boltzmann transport, 3 runs (8 atoms, 5 bands): from 10 s (156 irreducible k-points) to 12 s (360 irreducible k-points) on 4 vCPUs (AMD EPYC), summing to 34 s.", "Together these used 14 vCPU-minutes."]}}